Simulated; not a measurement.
{"material": "C2/c Nb₂O₅(100) on P-3m1 SrMg₂Sb₂(0001)", "family": "junctions of semiconductors and insulators", "design": {"substrate": "SrMg2Sb2", "film": "Nb2O5", "fit": 1}, "method": "One abrupt interface between two stoichiometric slabs in vacuum, at 0 K, with the film strained to the substrate. Indices are on the axes of each space group's standard setting. Each crystal was relaxed beforehand in r²SCAN+rVV10 in VASP. The learned potential PET-MAD ranked its faces and endings, and with D3 chose the arrangement, and but for magnetic metals and some other magnets set the film's thinning and inner displacements and each slab's far face, which DFT holds as they are. r²SCAN+rVV10 in our DFT code (PAW, 480 eV, dipole correction) relaxed up to 6 Å on each side of the interface, and the same atoms of each slab alone, for up to three pairs of endings. The values are those of the pair with the highest work of separation less the cost of its two cuts, which is the potential's less what the bare slabs gain in DFT. Band edges are those of the unstrained bulk crystals in HSE06, plus any spin–orbit shift from r²SCAN in VASP, lined up by the atoms' potentials in each slab's middle, and followed to the interface along any field there.", "check_against_measurements": {"summary": "The valence offsets were compared with published measurements on 103 pairs, whatever face was measured, and the conduction offsets on 40, many of them derived from measured gaps. They were 0.91 and 0.93 eV off (root mean square). Half of the valence offsets were within 0.38 eV, but 19 missed by over 1 eV, and the worst by 3.9 eV. Sorted afterwards, those with a face that is said to be made neutral by a partly filled plane, or with a warning of a field, did no better than predicting no change, and those with a gap of over 6 eV were about 1.2 eV off. The work and the dipole are unchecked. About a fifth of the library was added after this comparison: most of its magnets, ordered alloys and semimetals, every crystal of over 24 atoms, and those with Pr, Nd or a noble gas.", "properties": {"valence offset": {"bar": "missed, with a mean error in a change of 0.92 eV, against a bar of 0.35 and 1.76 for predicting no change", "least_change_taken_as_resolved": "0.95 eV"}, "conduction offset": {"bar": "missed, with a mean error in a change of 0.70 eV, against a bar of 0.35 and 1.42 for predicting no change", "least_change_taken_as_resolved": "0.95 eV"}}}, "known_limit": "Our DFT code often warns that a k-mesh, which is shifted off Γ, lacks the crystal's symmetry. For 107 bulk crystals with that warning, the HSE06 gaps were within 0.1 eV of VASP's. Its effect on the slabs is untested.", "warnings": ["Nothing tests how far the two crystals would react in time, or whether this interface could be grown. Other faces, endings or oxygen contents can give very different values."], "caution": "Some of these results are doubtful; see the notes after them.", "substrate": {"formula": "SrMg2Sb2", "space_group": "P-3m1", "lattice_lengths_A": [4.714, 4.714, 7.824], "face": "(0001)", "cells_in_the_ending": 1, "outer_planes_before_relaxing": "Mg, Sb at 0.9 Å, Sr at 2.9 Å", "on_the_relaxed_bare_face": "each element's outermost atom lies at a depth of 0.0 Å for Mg, 0.6 Å for Sb and 2.7 Å for Sr", "hse06_gap_eV": 1.29, "r2scan_rvv10_gap_without_spin_orbit_coupling_eV": 1.3, "spin_orbit_coupling_included": true, "bare_ionisation_energy_eV": 4.08, "bare_electron_affinity_eV": 2.78}, "film": {"formula": "Nb2O5", "space_group": "C2/c", "lattice_lengths_A": [12.77, 4.868, 5.545], "face": "(100)", "cells_in_the_ending": 1, "outer_planes_before_relaxing": "O₂, Nb₂ at 0.8 Å, O₂ at 1.2 Å, O₂ at 2.5 Å", "on_the_relaxed_bare_face": "each element's outermost atom lies at a depth of 0.0 Å for O and 0.9 Å for Nb", "note": "The lattice lengths are the unstrained crystal's, and the bare levels the strained film's.", "hse06_gap_eV": 4.11, "r2scan_rvv10_gap_without_spin_orbit_coupling_eV": 3.09, "spin_orbit_coupling_included": true, "bare_ionisation_energy_eV": 8.89, "bare_electron_affinity_eV": 4.78}, "fit": "3 cells of Nb₂O₅(100) on 4 of SrMg₂Sb₂(0001), with [010] along [11-20], in 77.0 Å² and 186 atoms; the film is strained by −1.8% and −3.2% in the plane and +1.9% along its normal", "values": {"valence_offset_eV": -4.0, "conduction_offset_eV": -1.19, "work_of_separation_J_per_m2": 0.78, "shortest_distance_across_A": 2.02, "interface_dipole_eV": 0.81, "alignment": "staggered (type II), with the lower conduction edge in Nb₂O₅ and the higher valence edge in SrMg₂Sb₂"}, "standard_errors": {"valence_offset_eV": 0.2, "conduction_offset_eV": 0.2, "interface_dipole_eV": 0.2}, "definitions": {"valence_offset_eV": "The film's valence edge less the substrate's.", "conduction_offset_eV": "The film's conduction edge less the substrate's.", "work_of_separation_J_per_m2": "The energy to part the interface into two relaxed slabs, with the film still strained.", "shortest_distance_across_A": "The shortest distance between an atom of the substrate and one of the film.", "interface_dipole_eV": "How far joining raises the film's levels against the substrate's, from where a common vacuum level puts them.", "standard_errors": "Rough allowances for tied endings, a field in a slab, charge in r²SCAN's bands or a semimetal's gap on the k-mesh. They aren't statistical, and leave out the method's own error."}, "search": ["the learned potential PET-MAD, with D3's dispersion, relaxed 32 placings, and has a work of separation of 0.98 J/m² for this one", "SrMg₂Sb₂ ends, before relaxing and in one cell of its face, in Mg, Sb at 0.9 Å, Sr at 2.9 Å", "Nb₂O₅ ends, before relaxing and in one cell of its face, in O₂, Nb₂ at 0.8 Å, O₂ at 1.2 Å, O₂ at 2.5 Å"], "other_endings": [], "bonding": "shortest distance across 2.02 Å (O–Mg, the film's atom first); contacts within 1.17 times their covalent radii and 0.7 Å of both atoms' shortest: O–Mg 6.5 per nm² at 2.02–2.11 Å, Nb–Sb 1.3 per nm² at 3.39 Å", "structure": {"cell_A": [[4.714, 0.0, 0.0], [0.0, 16.328, 0.0], [0.0, 0.0, 56.0]], "symbols": "Mg Sb Sr Sb Mg Mg Sb Sr Sb Mg Mg Sb Sr Sb Mg Mg Sb Sr Sb Mg Mg Sb Sr Sb Mg Mg Sb Sr Sb Mg Mg Sb Sr Sb Mg Mg Sb Sr Sb Mg Mg Sb Sr Sb Mg Mg Sb Sr Sb Mg Mg Sb Sr Sb Mg Mg Sb Sr Sb Mg O O Nb Nb O O O O O O Nb Nb O O O O Nb Nb O O O O O O Nb Nb O O O O Nb Nb O O O O O O Nb Nb O O O O Nb Nb O O O O O O Nb Nb O O O O Nb Nb O O O O O O Nb Nb O O O O Nb Nb O O O O O O Nb Nb O O O O Nb Nb O O O O O O Nb Nb O O O O Nb Nb O O O O O O Nb Nb O O O O Nb Nb O O O O O O Nb Nb O O", "substrate_atoms": 60, "positions_from_the_learned_potential_A": [[2.35, 1.36, 7.48], [4.71, 2.72, 8.04], [0.0, 0.0, 10.14], [2.36, 1.36, 12.13], [-0.0, 2.72, 13.03], [2.36, 1.36, 15.03], [-0.0, 2.72, 15.93], [0.0, 0.0, 17.94], [2.36, 1.36, 19.96], [-0.0, 2.72, 20.85], [2.36, 1.36, 22.86], [-0.0, 2.72, 23.75], [0.01, 16.33, 25.76], [2.5, 1.45, 27.57], [0.2, 2.76, 28.63], [4.71, 5.45, 7.48], [2.35, 6.81, 8.04], [2.36, 4.08, 10.14], [-0.0, 5.44, 12.13], [2.36, 6.8, 13.03], [-0.0, 5.44, 15.03], [2.36, 6.8, 15.93], [2.36, 4.08, 17.94], [-0.0, 5.44, 19.96], [2.36, 6.8, 20.85], [-0.0, 5.44, 22.86], [2.36, 6.8, 23.75], [2.24, 4.15, 25.82], [4.43, 5.47, 27.81], [2.01, 6.49, 29.15], [2.35, 9.53, 7.48], [4.71, 10.89, 8.04], [0.0, 8.17, 10.14], [2.36, 9.52, 12.13], [-0.0, 10.89, 13.03], [2.36, 9.52, 15.03], [-0.0, 10.89, 15.93], [-0.0, 8.16, 17.94], [2.36, 9.52, 19.96], [-0.0, 10.89, 20.85], [2.36, 9.52, 22.86], [-0.0, 10.89, 23.75], [0.14, 8.12, 25.86], [2.64, 9.32, 27.85], [0.34, 10.68, 28.63], [4.71, 13.61, 7.48], [2.35, 14.97, 8.04], [2.36, 12.25, 10.14], [-0.0, 13.61, 12.13], [2.36, 14.97, 13.03], [-0.0, 13.61, 15.03], [2.36, 14.97, 15.93], [2.36, 12.25, 17.94], [-0.0, 13.61, 19.96], [2.36, 14.97, 20.85], [-0.0, 13.61, 22.86], [2.36, 14.97, 23.75], [2.29, 12.21, 25.91], [4.47, 13.63, 27.81], [1.89, 15.31, 28.64], [1.25, 0.11, 48.52], [0.86, 2.83, 48.52], [2.09, 1.57, 47.64], [0.02, 4.29, 47.64], [3.19, 3.23, 47.6], [3.64, 0.51, 47.6], [0.63, 4.18, 45.86], [1.49, 1.45, 45.86], [3.71, 2.27, 44.52], [3.13, 15.88, 44.53], [4.66, 3.75, 44.12], [2.18, 1.03, 44.12], [0.71, 0.13, 43.26], [1.42, 2.85, 43.26], [3.77, 3.88, 42.19], [3.06, 1.16, 42.19], [4.52, 0.26, 41.31], [2.32, 2.98, 41.31], [0.8, 1.71, 40.93], [1.33, 4.43, 40.92], [3.01, 2.54, 39.58], [3.83, 16.15, 39.58], [1.33, 0.66, 38.24], [0.79, 3.38, 38.24], [2.31, 2.12, 37.85], [4.52, 4.84, 37.85], [3.06, 3.94, 36.97], [3.77, 1.22, 36.97], [1.43, 2.23, 35.88], [0.7, 4.95, 35.87], [2.2, 4.08, 35.08], [4.65, 1.35, 35.06], [3.14, 0.11, 34.6], [3.72, 2.83, 34.61], [0.65, 0.97, 33.23], [1.51, 3.64, 33.27], [3.76, 4.52, 31.62], [3.19, 1.86, 31.56], [0.03, 0.76, 31.52], [2.13, 3.48, 31.55], [0.79, 2.37, 30.55], [1.34, 15.87, 30.57], [1.25, 10.99, 48.52], [0.86, 13.71, 48.52], [2.09, 12.46, 47.64], [0.02, 15.18, 47.64], [3.19, 14.11, 47.6], [3.64, 11.39, 47.6], [0.63, 15.06, 45.86], [1.49, 12.34, 45.86], [3.71, 13.16, 44.52], [3.13, 10.43, 44.53], [4.66, 14.64, 44.12], [2.18, 11.92, 44.12], [0.71, 11.01, 43.26], [1.42, 13.73, 43.26], [3.77, 14.77, 42.19], [3.06, 12.04, 42.19], [4.52, 11.14, 41.31], [2.32, 13.86, 41.31], [0.8, 12.6, 40.93], [1.33, 15.32, 40.92], [3.01, 13.43, 39.58], [3.83, 10.71, 39.58], [1.33, 11.54, 38.24], [0.79, 14.27, 38.24], [2.31, 13.0, 37.85], [4.52, 15.73, 37.85], [3.06, 14.83, 36.97], [3.77, 12.1, 36.97], [1.42, 13.13, 35.91], [0.7, 15.85, 35.89], [2.22, 14.97, 35.12], [4.63, 12.23, 35.13], [3.15, 10.96, 34.61], [3.69, 13.7, 34.62], [0.75, 11.76, 33.41], [1.39, 14.59, 33.38], [3.67, 15.53, 31.65], [3.23, 12.86, 31.89], [4.71, 11.71, 31.74], [2.1, 14.39, 31.71], [0.9, 13.18, 30.86], [1.01, 10.49, 30.57], [1.25, 5.55, 48.52], [0.86, 8.27, 48.52], [2.09, 7.01, 47.64], [0.02, 9.73, 47.64], [3.19, 8.67, 47.6], [3.64, 5.95, 47.6], [0.63, 9.62, 45.86], [1.49, 6.9, 45.86], [3.71, 7.71, 44.52], [3.13, 4.99, 44.53], [4.66, 9.2, 44.12], [2.18, 6.47, 44.12], [0.71, 5.57, 43.26], [1.42, 8.29, 43.26], [3.77, 9.32, 42.19], [3.06, 6.6, 42.19], [4.52, 5.7, 41.31], [2.32, 8.42, 41.31], [0.8, 7.16, 40.93], [1.33, 9.88, 40.92], [3.01, 7.99, 39.58], [3.83, 5.27, 39.58], [1.33, 6.1, 38.24], [0.79, 8.82, 38.24], [2.31, 7.56, 37.85], [4.52, 10.28, 37.85], [3.06, 9.39, 36.97], [3.77, 6.66, 36.97], [1.42, 7.68, 35.86], [0.72, 10.38, 35.88], [2.17, 9.5, 35.0], [4.64, 6.79, 35.06], [3.12, 5.55, 34.61], [3.7, 8.27, 34.6], [0.61, 6.37, 33.26], [1.5, 9.06, 33.17], [3.49, 10.2, 31.65], [3.26, 7.39, 31.49], [4.71, 6.19, 31.53], [2.07, 8.99, 31.4], [0.95, 7.62, 30.51], [1.48, 5.08, 30.66]], "relaxed_positions_A": [[2.35, 1.36, 7.48], [4.71, 2.72, 8.04], [0.0, 0.0, 10.14], [2.36, 1.36, 12.13], [0.0, 2.72, 13.03], [2.36, 1.36, 15.03], [0.0, 2.72, 15.93], [0.0, 0.0, 17.94], [2.36, 1.36, 19.96], [0.0, 2.72, 20.85], [2.36, 1.36, 22.86], [0.0, 2.72, 23.75], [0.02, 16.34, 25.74], [2.55, 1.48, 27.68], [0.2, 2.77, 28.67], [4.71, 5.45, 7.48], [2.35, 6.81, 8.04], [2.36, 4.08, 10.14], [0.0, 5.44, 12.13], [2.36, 6.8, 13.03], [0.0, 5.44, 15.03], [2.36, 6.8, 15.93], [2.36, 4.08, 17.94], [0.0, 5.44, 19.96], [2.36, 6.8, 20.85], [0.0, 5.44, 22.86], [2.36, 6.8, 23.75], [2.27, 4.15, 25.79], [4.42, 5.51, 27.88], [2.04, 6.5, 29.19], [2.35, 9.53, 7.48], [4.71, 10.89, 8.04], [0.0, 8.17, 10.14], [2.36, 9.52, 12.13], [0.0, 10.89, 13.03], [2.36, 9.52, 15.03], [0.0, 10.89, 15.93], [0.0, 8.16, 17.94], [2.36, 9.52, 19.96], [0.0, 10.89, 20.85], [2.36, 9.52, 22.86], [0.0, 10.89, 23.75], [0.13, 8.12, 25.82], [2.7, 9.3, 27.98], [0.36, 10.74, 28.64], [4.71, 13.61, 7.48], [2.35, 14.97, 8.04], [2.36, 12.25, 10.14], [0.0, 13.61, 12.13], [2.36, 14.97, 13.03], [0.0, 13.61, 15.03], [2.36, 14.97, 15.93], [2.36, 12.25, 17.94], [0.0, 13.61, 19.96], [2.36, 14.97, 20.85], [0.0, 13.61, 22.86], [2.36, 14.97, 23.75], [2.28, 12.25, 25.84], [4.38, 13.64, 27.9], [1.9, 15.27, 28.65], [1.25, 0.12, 48.52], [0.86, 2.85, 48.53], [2.08, 1.59, 47.65], [0.02, 4.31, 47.65], [3.18, 3.25, 47.61], [3.63, 0.52, 47.61], [0.63, 4.2, 45.87], [1.48, 1.47, 45.87], [3.71, 2.29, 44.53], [3.12, 15.89, 44.53], [4.66, 3.77, 44.13], [2.17, 1.05, 44.13], [0.7, 0.15, 43.26], [1.41, 2.87, 43.26], [3.77, 3.9, 42.2], [3.06, 1.18, 42.2], [4.52, 0.28, 41.32], [2.31, 3.0, 41.32], [0.79, 1.73, 40.93], [1.32, 4.45, 40.93], [3.0, 2.56, 39.59], [3.82, 16.17, 39.59], [1.32, 0.68, 38.24], [0.79, 3.4, 38.25], [2.31, 2.14, 37.86], [4.52, 4.86, 37.86], [3.06, 3.96, 36.98], [3.77, 1.24, 36.98], [1.41, 2.23, 35.9], [0.69, 4.96, 35.9], [2.17, 4.04, 35.06], [4.66, 1.32, 35.03], [3.14, 0.1, 34.64], [3.7, 2.82, 34.64], [0.66, 0.98, 33.23], [1.49, 3.66, 33.28], [3.76, 4.5, 31.61], [3.18, 1.84, 31.59], [0.03, 0.74, 31.51], [2.13, 3.46, 31.55], [0.79, 2.38, 30.56], [1.35, 15.87, 30.56], [1.25, 11.01, 48.52], [0.86, 13.73, 48.53], [2.08, 12.47, 47.65], [0.02, 15.19, 47.65], [3.18, 14.13, 47.61], [3.63, 11.41, 47.61], [0.63, 15.08, 45.87], [1.48, 12.36, 45.87], [3.71, 13.17, 44.53], [3.12, 10.45, 44.53], [4.66, 14.66, 44.13], [2.17, 11.94, 44.13], [0.7, 11.03, 43.26], [1.41, 13.75, 43.26], [3.77, 14.78, 42.2], [3.06, 12.06, 42.2], [4.52, 11.16, 41.32], [2.31, 13.88, 41.32], [0.79, 12.62, 40.93], [1.32, 15.34, 40.93], [3.0, 13.45, 39.59], [3.82, 10.73, 39.59], [1.32, 11.56, 38.24], [0.79, 14.29, 38.25], [2.31, 13.02, 37.86], [4.52, 15.74, 37.86], [3.06, 14.85, 36.98], [3.77, 12.12, 36.98], [1.41, 13.14, 35.93], [0.7, 15.86, 35.92], [2.19, 14.94, 35.09], [4.63, 12.2, 35.11], [3.15, 10.95, 34.62], [3.68, 13.69, 34.64], [0.77, 11.78, 33.41], [1.38, 14.61, 33.36], [3.69, 15.51, 31.66], [3.25, 12.85, 31.88], [4.72, 11.7, 31.73], [2.11, 14.38, 31.68], [0.91, 13.17, 30.84], [1.04, 10.51, 30.54], [1.25, 5.57, 48.52], [0.86, 8.29, 48.53], [2.08, 7.03, 47.65], [0.02, 9.75, 47.65], [3.18, 8.69, 47.61], [3.63, 5.97, 47.61], [0.63, 9.64, 45.87], [1.48, 6.92, 45.87], [3.71, 7.73, 44.53], [3.12, 5.01, 44.53], [4.66, 9.22, 44.13], [2.17, 6.49, 44.13], [0.7, 5.59, 43.26], [1.41, 8.31, 43.26], [3.77, 9.34, 42.2], [3.06, 6.62, 42.2], [4.52, 5.72, 41.32], [2.31, 8.44, 41.32], [0.79, 7.17, 40.93], [1.32, 9.9, 40.93], [3.0, 8.0, 39.59], [3.82, 5.28, 39.59], [1.32, 6.12, 38.24], [0.79, 8.84, 38.25], [2.31, 7.58, 37.86], [4.52, 10.3, 37.86], [3.06, 9.4, 36.98], [3.77, 6.68, 36.98], [1.41, 7.69, 35.87], [0.72, 10.39, 35.9], [2.14, 9.47, 34.93], [4.65, 6.77, 35.03], [3.11, 5.55, 34.64], [3.69, 8.27, 34.63], [0.58, 6.4, 33.24], [1.52, 9.09, 33.13], [3.54, 10.16, 31.67], [3.24, 7.36, 31.38], [4.7, 6.16, 31.48], [2.1, 8.99, 31.3], [0.92, 7.64, 30.51], [1.49, 5.09, 30.66]], "largest_force_eV_per_A": 0.047}, "notes_on_the_results": {"warnings": ["The slab of Nb₂O₅ carries a field, by which its levels are put 0.20 eV lower at the interface than in its middle. The values are less sure for that.", "In r²SCAN's narrower gaps the two crystals' bands overlap, so charge that passes between them may make the offsets too small."]}, "run_times": ["structure search with the learned potential PET-MAD and D3 (186 atoms): 438 s on 16 vCPUs (AMD EPYC).", "r²SCAN+rVV10 potentials and edges of a bulk crystal in our DFT code, 2 runs (5 to 14 atoms): 6 to 8 s each on 16 vCPUs (AMD EPYC, Intel Xeon).", "HSE06 band edges of a bulk crystal in our DFT code, 2 runs (5 to 14 atoms): 12 to 19 s each on 16 vCPUs (AMD EPYC, Intel Xeon).", "r²SCAN+rVV10 relaxation of a slab in our DFT code, 3 runs (60 to 186 atoms): 175 to 927 s each on 16 vCPUs (Intel Xeon).", "r²SCAN+rVV10 single point of a slab in our DFT code, 3 runs (60 to 186 atoms): 94 to 389 s each on 16 vCPUs (Intel Xeon)."]}